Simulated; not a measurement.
{"formula": "Rb2Rh(IO3)6", "space_group": "R-3", "property": "Bader charges", "method": {"name": "r²SCAN, with Bader's analysis of the density", "program": "our DFT code", "known_error": "In our tests on over 100 crystals, our DFT code's and VASP's mean charges of an element differed by 0.01 e in the median, and by about 0.3 e at most, in perchlorates, where our DFT code's match a calculation with all the electrons."}, "notes": ["Sites are numbered by element in the order of the structure's list, and are given only where an element's atoms differ by 0.05 e or more.", "A Bader charge is not an oxidation state: in a salt it's usually smaller, and in an alloy it also counts how the atoms share the space.", "Our own script averages the atoms' charges, and gives any maximum of the density on a bond between two like atoms of a non-metal or metalloid to those atoms.", "The values leave out spin–orbit coupling.", "The remaining notes are on the crystal's structure and ground state.", "The magnetic orders were compared without spin–orbit coupling, which is strong on Rh, and can change which is lowest.", "r²SCAN can choose the wrong magnetic order, or give one to a crystal that really has none."], "caution": "The crystal's structure or ground state is in some doubt; see the notes after the results.", "values": {"mean_charges_e": {"Rb": 0.9, "Rh": 1.73, "I": 2.67, "O": -1.09}, "charges_of_unlike_sites_e": {"O1": -1.12, "O2": -1.1, "O3": -1.04}, "mean_basin_volumes_Å3": {"Rb": 24.6, "Rh": 10.8, "I": 16.6, "O": 15.1}}, "structure": {"cell": {"a": 11.422, "c": 11.476}, "sites": [["Rb", "6c", 0, 0, 0.3317], ["Rh", "3a", 0, 0, 0], ["I", "18f", 0.023, 0.414, 0.7743], ["O", "18f", 0.0483, 0.5713, 0.3616], ["O", "18f", 0.0625, 0.5352, 0.1231], ["O", "18f", 0.0872, 0.1605, 0.103]], "relaxed_in": "r²SCAN", "starting_structure": "a guess, made by putting other elements into another crystal's structure, and relaxing or resizing it with learned potentials"}, "ground_state": {"method": "r²SCAN", "program": "our DFT code", "energy_above_hull_meV_per_atom": 0, "magnetic_order": "antiferromagnetic"}, "notes_on_the_results": {"notes": ["The remaining notes are on the crystal's structure and ground state.", "The spins lie 7.6 Å or more apart and hardly couple, so they would be paramagnetic at all but the lowest temperatures.", "The ground state's band edges weren't searched for again with spin–orbit coupling, so its gap with that may be too wide.", "Without a U, the gap in r²SCAN of a compound with moments on an open d shell can be several times too narrow."]}, "run_times": {"this_property": ["Our DFT code, r²SCAN single point with Bader charges (54 atoms, 50 k-points, spin-polarised): 91 s on 16 vCPUs (Intel Xeon)."]}}